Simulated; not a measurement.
{"material": "I-4 BAsO₄(100) on F-43m GaN(100)", "family": "junctions of semiconductors and insulators", "design": {"substrate": "GaN F-43m", "film": "BAsO4", "fit": 1}, "method": "One abrupt interface between two stoichiometric slabs in vacuum, at 0 K, with the film strained to the substrate. Indices are on the axes of each space group's standard setting. Each crystal was relaxed beforehand in r²SCAN+rVV10 in VASP. The learned potential PET-MAD ranked its faces and endings, and with D3 chose the arrangement, and but for magnetic metals and some other magnets set the film's thinning and inner displacements and each slab's far face, which DFT holds as they are. r²SCAN+rVV10 in our DFT code (PAW, 480 eV, dipole correction) relaxed up to 6 Å on each side of the interface, and the same atoms of each slab alone, for up to three pairs of endings. The values are those of the pair with the highest work of separation less the cost of its two cuts, which is the potential's less what the bare slabs gain in DFT. Band edges are those of the unstrained bulk crystals in HSE06, plus any spin–orbit shift from r²SCAN in VASP, lined up by the atoms' potentials in each slab's middle, and followed to the interface along any field there.", "check_against_measurements": {"summary": "The valence offsets were compared with published measurements on 103 pairs, whatever face was measured, and the conduction offsets on 40, many of them derived from measured gaps. They were 0.91 and 0.93 eV off (root mean square). Half of the valence offsets were within 0.38 eV, but 19 missed by over 1 eV, and the worst by 3.9 eV. Sorted afterwards, those with a face that is said to be made neutral by a partly filled plane, or with a warning of a field, did no better than predicting no change, and those with a gap of over 6 eV were about 1.2 eV off. The work and the dipole are unchecked. About a fifth of the library was added after this comparison: most of its magnets, ordered alloys and semimetals, every crystal of over 24 atoms, and those with Pr, Nd or a noble gas.", "properties": {"valence offset": {"bar": "missed, with a mean error in a change of 0.92 eV, against a bar of 0.35 and 1.76 for predicting no change", "least_change_taken_as_resolved": "0.95 eV"}, "conduction offset": {"bar": "missed, with a mean error in a change of 0.70 eV, against a bar of 0.35 and 1.42 for predicting no change", "least_change_taken_as_resolved": "0.95 eV"}}}, "known_limit": "Our DFT code often warns that a k-mesh, which is shifted off Γ, lacks the crystal's symmetry. For 107 bulk crystals with that warning, the HSE06 gaps were within 0.1 eV of VASP's. Its effect on the slabs is untested.", "warnings": ["Nothing tests how far the two crystals would react in time, or whether this interface could be grown. Other faces, endings or oxygen contents can give very different values."], "caution": "Some of these results are doubtful; see the notes after them.", "substrate": {"formula": "GaN", "space_group": "F-43m", "lattice_lengths_A": [4.497, 4.497, 4.497], "face": "(100)", "cells_in_the_ending": 2, "outer_planes_before_relaxing": "N, Ga₂ at 1.1 Å, N₂ at 2.2 Å", "on_the_relaxed_bare_face": "each element's outermost atom lies at a depth of 0.0 Å for N and 1.2 Å for Ga", "hse06_gap_eV": 3.0, "r2scan_rvv10_gap_without_spin_orbit_coupling_eV": 2.14, "spin_orbit_coupling_included": true, "bare_ionisation_energy_eV": 9.24, "bare_electron_affinity_eV": 6.23}, "film": {"formula": "BAsO4", "space_group": "I-4", "lattice_lengths_A": [4.447, 4.447, 6.805], "face": "(100)", "cells_in_the_ending": 1, "outer_planes_before_relaxing": "O, O at 0.5 Å, BAs at 1.2 Å, O₂ at 2.1 Å (the cut goes through a plane of O₃, and leaves it partly filled, with O)", "on_the_relaxed_bare_face": "each element's outermost atom lies at a depth of 0.0 Å for O, 1.1 Å for As and 1.6 Å for B", "note": "The lattice lengths are the unstrained crystal's, and the bare levels the strained film's.", "hse06_gap_eV": 6.74, "r2scan_rvv10_gap_without_spin_orbit_coupling_eV": 5.36, "spin_orbit_coupling_included": true, "bare_ionisation_energy_eV": 11.28, "bare_electron_affinity_eV": 4.54}, "fit": "2 cells of BAsO₄(100) on 6 of GaN(100), with [010] along [001], in 60.7 Å² and 216 atoms; the film is strained by +1.1% and −0.9% in the plane and +0.5% along its normal", "values": {"valence_offset_eV": -2.7, "conduction_offset_eV": 1.04, "work_of_separation_J_per_m2": 2.31, "shortest_distance_across_A": 1.45, "interface_dipole_eV": -0.66, "alignment": "straddling (type I), with the lower conduction edge in GaN and the higher valence edge in GaN"}, "standard_errors": {}, "definitions": {"valence_offset_eV": "The film's valence edge less the substrate's.", "conduction_offset_eV": "The film's conduction edge less the substrate's.", "work_of_separation_J_per_m2": "The energy to part the interface into two relaxed slabs, with the film still strained.", "shortest_distance_across_A": "The shortest distance between an atom of the substrate and one of the film.", "interface_dipole_eV": "How far joining raises the film's levels against the substrate's, from where a common vacuum level puts them."}, "search": ["the learned potential PET-MAD, with D3's dispersion, relaxed 32 placings of 2 pairs of endings, and has a work of separation of 2.14 J/m² for this one", "GaN(100) is made neutral by a partly filled outer plane, and ends, before relaxing and in 2 cells of its face, in N, Ga₂ at 1.1 Å, N₂ at 2.2 Å", "BAsO₄ ends, before relaxing and in one cell of its face, in O, O at 0.5 Å, BAs at 1.2 Å, O₂ at 2.1 Å (the cut goes through a plane of O₃, and leaves it partly filled, with O)"], "other_endings": ["in the same DFT with GaN ending in Ga, N₂ at 1.1 Å, Ga₂ at 2.2 Å, which ranks 1.55 J/m² behind: valence offset −5.63 eV, conduction offset −1.89 eV, dipole +0.21 eV and work of separation 0.39 J/m², with a bare ionisation energy of 5.44 eV for GaN and O–Ga nearest across (its joined cell's furthest atom, of O, moved 0.59 Å; less sure, for a field in a slab)"], "bonding": "shortest distance across 1.45 Å (B–N, the film's atom first); contacts within 1.17 times their covalent radii and 0.7 Å of both atoms' shortest: B–N 1.6 per nm² at 1.45 Å, As–N 1.6 per nm² at 1.70 Å, O–Ga 6.6 per nm² at 1.78–2.06 Å", "structure": {"cell_A": [[3.18, 3.18, 0.0], [-9.539, 9.539, 0.0], [0.0, 0.0, 56.0]], "symbols": "N Ga Ga N N Ga Ga N N Ga Ga N N Ga Ga N N Ga Ga N N Ga Ga N N Ga Ga N N Ga Ga N N Ga Ga N N Ga Ga N N Ga Ga N N Ga Ga N N Ga Ga N N Ga Ga N N Ga Ga N N Ga Ga N N Ga Ga N N Ga Ga N N Ga Ga N N Ga Ga N N Ga Ga N N Ga Ga N N Ga Ga N N Ga Ga N N Ga Ga N N Ga Ga N N Ga Ga N O O B As O O O O B As O O O O B As O O O O B As O O O O B As O O O O B As O O O O B As O O O O B As O O O O B As O O O O B As O O O O B As O O O O B As O O O O B As O O O O B As O O O O B As O O O O B As O O O O B As O O O O B As O O", "substrate_atoms": 108, "positions_from_the_learned_potential_A": [[-0.06, 1.59, 7.54], [-3.17, 3.44, 8.75], [0.01, 2.92, 8.76], [1.59, 3.18, 9.86], [-1.59, 3.18, 9.86], [-7.93, 11.13, 11.0], [1.57, 4.77, 10.99], [-0.0, 1.59, 12.1], [0.0, 4.77, 12.12], [3.18, 3.18, 13.24], [-0.0, 3.18, 13.24], [1.59, 3.18, 14.36], [-1.59, 3.18, 14.36], [-1.59, 4.77, 15.48], [-1.59, 1.59, 15.48], [-0.0, 1.59, 16.61], [-0.0, 4.77, 16.61], [-3.18, 3.18, 17.73], [0.0, 3.18, 17.73], [1.59, 3.18, 18.86], [-1.59, 3.18, 18.86], [1.59, 1.59, 19.98], [1.59, 4.77, 19.98], [0.0, 1.59, 21.1], [0.0, 4.77, 21.1], [-0.01, 6.37, 22.22], [-0.01, 3.18, 22.21], [1.59, 3.17, 23.32], [-1.59, 3.21, 23.34], [-1.63, 4.81, 24.48], [1.57, 4.77, 24.39], [-0.02, 1.56, 25.52], [0.05, 4.82, 25.58], [-9.26, 9.49, 26.62], [-0.17, 3.19, 26.44], [-1.51, 3.21, 27.75], [-3.24, 4.77, 7.54], [-6.35, 6.62, 8.75], [-3.17, 6.1, 8.76], [-1.59, 6.36, 9.86], [-4.77, 6.36, 9.86], [-1.57, 4.77, 11.0], [-1.61, 7.95, 10.99], [-3.18, 4.77, 12.1], [-3.18, 7.95, 12.12], [-0.0, 6.36, 13.24], [-3.18, 6.36, 13.24], [-1.59, 6.36, 14.36], [-4.77, 6.36, 14.36], [-4.77, 7.95, 15.48], [-4.77, 4.77, 15.48], [-3.18, 4.77, 16.61], [-3.18, 7.95, 16.61], [-6.36, 6.36, 17.73], [-3.18, 6.36, 17.73], [-1.59, 6.36, 18.86], [-4.77, 6.36, 18.86], [-1.59, 4.77, 19.98], [-1.59, 7.95, 19.98], [-3.18, 4.77, 21.1], [-3.18, 7.95, 21.1], [-6.35, 6.35, 22.23], [-3.19, 6.36, 22.23], [-1.59, 6.37, 23.35], [-4.77, 6.35, 23.36], [-4.77, 7.94, 24.5], [-1.59, 7.94, 24.51], [-3.17, 4.77, 25.62], [-3.19, 7.92, 25.61], [-3.26, 3.26, 26.82], [-3.17, 6.35, 26.88], [-4.8, 6.32, 27.8], [-6.42, 7.95, 7.54], [0.01, 0.26, 8.75], [-6.35, 9.28, 8.76], [-4.77, 9.54, 9.86], [-7.95, 9.54, 9.86], [-4.75, 7.95, 11.0], [-4.79, 11.13, 10.99], [-6.36, 7.95, 12.1], [-6.36, 11.13, 12.12], [-3.18, 9.54, 13.24], [-6.36, 9.54, 13.24], [-4.77, 9.54, 14.36], [-7.95, 9.54, 14.36], [-7.95, 11.13, 15.48], [-4.77, 11.13, 15.48], [-6.36, 7.95, 16.61], [-6.36, 11.13, 16.61], [3.18, 3.18, 17.73], [-6.36, 9.54, 17.73], [-4.77, 9.54, 18.86], [-7.95, 9.54, 18.86], [-4.77, 7.95, 19.98], [-4.77, 11.13, 19.98], [-6.36, 7.95, 21.1], [-6.36, 11.13, 21.1], [-9.53, 9.54, 22.21], [-6.35, 9.53, 22.22], [-4.77, 9.52, 23.34], [-7.94, 9.52, 23.34], [-7.91, 11.12, 24.43], [-4.75, 11.1, 24.46], [-6.38, 7.95, 25.61], [-6.36, 11.11, 25.57], [-6.26, 6.33, 26.68], [-6.53, 9.52, 26.8], [-8.02, 9.81, 27.87], [-5.37, 9.78, 48.46], [-5.47, 7.0, 47.8], [-0.82, 1.23, 46.88], [-5.18, 8.65, 47.35], [-3.55, 8.47, 46.66], [0.32, 0.89, 46.15], [-6.14, 8.61, 45.92], [-6.13, 10.96, 45.65], [-6.26, 9.67, 44.94], [-9.06, 9.27, 44.91], [-7.55, 9.53, 44.23], [-5.21, 9.65, 43.91], [2.5, 3.06, 43.69], [-5.32, 6.99, 43.4], [-0.71, 0.95, 42.68], [-5.08, 8.5, 42.68], [-3.57, 8.76, 41.95], [0.38, 0.89, 41.7], [-6.24, 8.62, 41.45], [-6.14, 10.97, 41.17], [-6.27, 9.7, 40.44], [-9.05, 9.3, 40.44], [-7.54, 9.56, 39.71], [-5.18, 9.63, 39.46], [2.51, 3.06, 39.21], [-5.34, 7.0, 38.93], [-0.71, 0.95, 38.21], [-5.08, 8.5, 38.2], [-3.57, 8.76, 37.48], [0.38, 0.89, 37.23], [-6.24, 8.62, 36.98], [-6.14, 10.97, 36.7], [-6.27, 9.7, 35.97], [-9.05, 9.3, 35.97], [-7.54, 9.56, 35.24], [-5.18, 9.63, 34.99], [2.51, 3.06, 34.74], [-5.34, 7.0, 34.46], [-0.75, 0.96, 33.77], [-5.06, 8.5, 33.74], [-3.55, 8.75, 33.0], [0.29, 0.87, 32.74], [-6.15, 8.52, 32.43], [-6.42, 10.85, 32.38], [-6.48, 9.61, 31.55], [-6.05, 12.31, 31.65], [-7.76, 9.32, 30.9], [-5.64, 9.91, 30.39], [2.31, 2.84, 30.4], [-4.18, 7.55, 29.87], [1.95, 3.93, 29.67], [-4.51, 9.15, 29.44], [-6.39, 7.0, 29.59], [-4.82, 9.38, 27.74], [-0.6, 5.01, 48.46], [-0.7, 2.23, 47.8], [-5.58, 5.99, 46.88], [-0.41, 3.88, 47.35], [1.22, 3.7, 46.66], [-4.45, 5.66, 46.15], [-1.37, 3.84, 45.92], [-1.36, 6.19, 45.65], [-1.49, 4.9, 44.94], [-4.29, 4.5, 44.91], [-2.78, 4.76, 44.23], [-0.44, 4.88, 43.91], [-2.27, 7.83, 43.69], [-0.55, 2.22, 43.4], [-5.48, 5.72, 42.68], [-0.31, 3.73, 42.68], [1.2, 3.99, 41.95], [-4.39, 5.65, 41.7], [-1.47, 3.85, 41.45], [-1.37, 6.2, 41.17], [-1.51, 4.93, 40.44], [-4.28, 4.53, 40.44], [-2.77, 4.79, 39.71], [-0.41, 4.86, 39.46], [-2.26, 7.83, 39.21], [-0.57, 2.23, 38.93], [-5.48, 5.72, 38.21], [-0.31, 3.73, 38.2], [1.2, 3.99, 37.48], [-4.39, 5.65, 37.23], [-1.47, 3.85, 36.98], [-1.37, 6.2, 36.7], [-1.51, 4.93, 35.97], [-4.28, 4.53, 35.97], [-2.77, 4.79, 35.24], [-0.41, 4.86, 34.99], [-2.26, 7.83, 34.74], [-0.57, 2.23, 34.46], [-5.47, 5.72, 33.73], [-0.33, 3.74, 33.76], [1.17, 3.99, 33.03], [-4.37, 5.67, 32.72], [-1.47, 3.96, 32.54], [-1.37, 6.28, 31.96], [-1.47, 4.93, 31.44], [-4.23, 4.66, 31.37], [-2.67, 4.67, 30.71], [-0.41, 4.64, 30.44], [-4.96, 5.18, 29.97], [-0.69, 1.96, 30.05], [-5.03, 6.49, 29.24], [-0.67, 3.49, 29.22], [1.01, 3.69, 28.65], [-1.57, 6.22, 27.75]], "relaxed_positions_A": [[-0.06, 1.59, 7.54], [-3.17, 3.44, 8.75], [0.01, 2.92, 8.76], [1.59, 3.18, 9.86], [-1.59, 3.18, 9.86], [-7.93, 11.13, 11.0], [1.57, 4.77, 10.99], [-0.0, 1.59, 12.1], [0.0, 4.77, 12.12], [3.18, 3.18, 13.24], [0.0, 3.18, 13.24], [1.59, 3.18, 14.36], [-1.59, 3.18, 14.36], [-1.59, 4.77, 15.48], [-1.59, 1.59, 15.48], [0.0, 1.59, 16.61], [0.0, 4.77, 16.61], [-3.18, 3.18, 17.73], [0.0, 3.18, 17.73], [1.59, 3.18, 18.86], [-1.59, 3.18, 18.86], [1.59, 1.59, 19.98], [1.59, 4.77, 19.98], [0.0, 1.59, 21.1], [0.0, 4.77, 21.1], [-0.01, 6.37, 22.22], [-0.01, 3.18, 22.21], [1.59, 3.17, 23.32], [-1.59, 3.21, 23.34], [-1.63, 4.81, 24.48], [1.57, 4.77, 24.39], [-0.03, 1.57, 25.51], [0.05, 4.82, 25.58], [-9.26, 9.5, 26.64], [-0.13, 3.18, 26.44], [-1.5, 3.21, 27.75], [-3.24, 4.77, 7.54], [-6.35, 6.62, 8.75], [-3.17, 6.1, 8.76], [-1.59, 6.36, 9.86], [-4.77, 6.36, 9.86], [-1.57, 4.77, 11.0], [-1.61, 7.95, 10.99], [-3.18, 4.77, 12.1], [-3.18, 7.95, 12.12], [0.0, 6.36, 13.24], [-3.18, 6.36, 13.24], [-1.59, 6.36, 14.36], [-4.77, 6.36, 14.36], [-4.77, 7.95, 15.48], [-4.77, 4.77, 15.48], [-3.18, 4.77, 16.61], [-3.18, 7.95, 16.61], [-6.36, 6.36, 17.73], [-3.18, 6.36, 17.73], [-1.59, 6.36, 18.86], [-4.77, 6.36, 18.86], [-1.59, 4.77, 19.98], [-1.59, 7.95, 19.98], [-3.18, 4.77, 21.1], [-3.18, 7.95, 21.1], [-6.35, 6.35, 22.24], [-3.19, 6.36, 22.24], [-1.59, 6.37, 23.35], [-4.77, 6.36, 23.37], [-4.77, 7.94, 24.51], [-1.59, 7.95, 24.51], [-3.18, 4.78, 25.63], [-3.19, 7.92, 25.62], [-3.26, 3.24, 26.81], [-3.17, 6.35, 26.89], [-4.8, 6.34, 27.81], [-6.42, 7.95, 7.54], [0.01, 0.26, 8.75], [-6.35, 9.28, 8.76], [-4.77, 9.54, 9.86], [-7.95, 9.54, 9.86], [-4.75, 7.95, 11.0], [-4.79, 11.13, 10.99], [-6.36, 7.95, 12.1], [-6.36, 11.13, 12.12], [-3.18, 9.54, 13.24], [-6.36, 9.54, 13.24], [-4.77, 9.54, 14.36], [-7.95, 9.54, 14.36], [-7.95, 11.13, 15.48], [-4.77, 11.13, 15.48], [-6.36, 7.95, 16.61], [-6.36, 11.13, 16.61], [3.18, 3.18, 17.73], [-6.36, 9.54, 17.73], [-4.77, 9.54, 18.86], [-7.95, 9.54, 18.86], [-4.77, 7.95, 19.98], [-4.77, 11.13, 19.98], [-6.36, 7.95, 21.1], [-6.36, 11.13, 21.1], [-9.53, 9.53, 22.21], [-6.35, 9.53, 22.22], [-4.77, 9.52, 23.35], [-7.94, 9.52, 23.34], [-7.91, 11.12, 24.43], [-4.75, 11.1, 24.46], [-6.39, 7.96, 25.62], [-6.36, 11.11, 25.58], [-6.26, 6.34, 26.68], [-6.57, 9.54, 26.82], [-8.03, 9.85, 27.89], [-5.36, 9.77, 48.45], [-5.46, 6.99, 47.79], [-0.81, 1.21, 46.87], [-5.17, 8.64, 47.34], [-3.54, 8.46, 46.65], [0.32, 0.88, 46.14], [-6.13, 8.6, 45.91], [-6.12, 10.94, 45.64], [-6.25, 9.65, 44.93], [-9.06, 9.25, 44.9], [-7.54, 9.51, 44.22], [-5.2, 9.63, 43.9], [2.51, 3.05, 43.68], [-5.32, 6.98, 43.39], [-0.7, 0.94, 42.67], [-5.07, 8.49, 42.67], [-3.56, 8.75, 41.94], [0.39, 0.87, 41.69], [-6.23, 8.61, 41.44], [-6.13, 10.96, 41.16], [-6.27, 9.68, 40.43], [-9.05, 9.29, 40.43], [-7.54, 9.54, 39.7], [-5.18, 9.62, 39.45], [2.51, 3.05, 39.2], [-5.33, 6.98, 38.92], [-0.7, 0.94, 38.2], [-5.07, 8.49, 38.2], [-3.56, 8.75, 37.47], [0.39, 0.87, 37.22], [-6.23, 8.61, 36.97], [-6.13, 10.96, 36.69], [-6.27, 9.68, 35.96], [-9.05, 9.29, 35.96], [-7.54, 9.54, 35.23], [-5.18, 9.62, 34.98], [2.51, 3.05, 34.73], [-5.33, 6.98, 34.45], [-0.74, 0.95, 33.75], [-5.06, 8.48, 33.72], [-3.55, 8.74, 32.99], [0.3, 0.86, 32.74], [-6.16, 8.51, 32.44], [-6.41, 10.85, 32.39], [-6.47, 9.62, 31.54], [-6.03, 12.31, 31.63], [-7.74, 9.33, 30.9], [-5.61, 9.91, 30.42], [2.31, 2.84, 30.4], [-4.19, 7.55, 29.9], [1.98, 3.94, 29.66], [-4.5, 9.14, 29.43], [-6.38, 7.0, 29.62], [-4.84, 9.39, 27.76], [-0.59, 5.0, 48.45], [-0.69, 2.22, 47.79], [-5.58, 5.98, 46.87], [-0.4, 3.87, 47.34], [1.23, 3.69, 46.65], [-4.45, 5.65, 46.14], [-1.36, 3.83, 45.91], [-1.35, 6.18, 45.64], [-1.48, 4.89, 44.93], [-4.29, 4.48, 44.9], [-2.77, 4.74, 44.22], [-0.43, 4.87, 43.9], [-2.26, 7.82, 43.68], [-0.55, 2.21, 43.39], [-5.47, 5.71, 42.67], [-0.3, 3.72, 42.67], [1.21, 3.98, 41.94], [-4.38, 5.64, 41.69], [-1.46, 3.84, 41.44], [-1.36, 6.19, 41.16], [-1.5, 4.91, 40.43], [-4.28, 4.52, 40.43], [-2.77, 4.77, 39.7], [-0.41, 4.85, 39.45], [-2.26, 7.81, 39.2], [-0.57, 2.22, 38.92], [-5.47, 5.71, 38.2], [-0.3, 3.72, 38.2], [1.21, 3.98, 37.47], [-4.38, 5.64, 37.22], [-1.46, 3.84, 36.97], [-1.36, 6.19, 36.69], [-1.5, 4.91, 35.96], [-4.28, 4.52, 35.96], [-2.77, 4.77, 35.23], [-0.41, 4.85, 34.98], [-2.26, 7.81, 34.73], [-0.57, 2.22, 34.45], [-5.45, 5.71, 33.71], [-0.33, 3.73, 33.74], [1.17, 3.98, 33.02], [-4.36, 5.65, 32.72], [-1.47, 3.95, 32.54], [-1.35, 6.27, 31.97], [-1.46, 4.92, 31.43], [-4.23, 4.65, 31.36], [-2.66, 4.68, 30.71], [-0.4, 4.63, 30.45], [-4.97, 5.16, 29.97], [-0.65, 1.96, 30.05], [-5.03, 6.5, 29.24], [-0.65, 3.48, 29.2], [1.03, 3.7, 28.65], [-1.57, 6.22, 27.77]], "largest_force_eV_per_A": 0.067}, "notes_on_the_results": {"warnings": ["Alone, the slab of GaN has states deep in its gap, as a face that isn't fully reconstructed does. Its bare levels, the dipole and the work may therefore be far from a real surface's, and so may the line-up where the crystals hardly bond.", "The slab of BAsO₄ carries a field, by which its levels are put 0.13 eV lower at the interface than in its middle. The values are less sure for that.", "BAsO₄'s bare levels, and so the dipole, are those of its partly filled plane, and may be far from a real surface's. So may the line-up, where the crystals hardly bond.", "The joined cell has rearranged, moving an atom of O in BAsO₄ by 2.4 Å, and another search could end elsewhere.", "The crystals have begun to react or mix, and the values include that. These atoms have lost at least half of their shortest bonds to their own crystal, and are bonded to the other: 1 O of BAsO₄ (from As to Ga)."]}, "run_times": ["structure search with the learned potential PET-MAD and D3 (216 atoms): 1,041 s on 16 vCPUs (AMD EPYC).", "r²SCAN+rVV10 potentials and edges of a bulk crystal in our DFT code, 2 runs (2 to 6 atoms): 5 to 6 s each on 16 vCPUs (AMD EPYC).", "HSE06 band edges of a bulk crystal in our DFT code, 2 runs (2 to 6 atoms): 4 to 12 s each on 16 vCPUs (AMD EPYC, Intel Xeon).", "r²SCAN+rVV10 relaxation of a slab in our DFT code, 5 runs (108 to 216 atoms): 80 to 1,089 s each on 16 vCPUs (AMD EPYC, Intel Xeon).", "r²SCAN+rVV10 single point of a slab in our DFT code, 5 runs (108 to 216 atoms): 73 to 449 s each on 16 vCPUs (AMD EPYC, Intel Xeon)."]}